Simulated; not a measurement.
{"formula": "FrK5Cl6", "space_group": "C2/m", "property": "effective masses", "method": {"name": "r²SCAN+rVV10 without spin–orbit coupling or phonons, as the bare bands' conductivity masses, averaged over each edge's carriers at 300 K", "program": "The DFT code and BoltzTraP2 26.3.1"}, "notes": ["A carrier's mass is the harmonic mean over directions.", "The distance to the next band is the least at one k-point, among the states within 0.1 eV of the edge.", "Spin–orbit coupling on its heavy atoms can change the masses markedly.", "Coordinates of k are in the reciprocal axes of the conventional cell.", "The remaining notes are on the crystal's structure and ground state.", "Nearly all the compounds of Fr from which the hull is built are copies of like elements' compounds, so a missing competing phase is likelier than usual.", "The gap of a halide in r²SCAN+rVV10 is typically 25 to 35% too narrow, by our tests."], "caution": "Some of these results are doubtful; see the notes after them.", "structure": {"cell": {"a": 7.847, "b": 13.566, "c": 7.822, "beta": 109.67}, "sites": [["Fr", "2a", 0, 0, 0], ["K", "2d", 0, 0.5, 0.5], ["K", "4g", 0, 0.3324, 0], ["K", "4h", 0, 0.1619, 0.5], ["Cl", "4i", 0.2678, 0, 0.7379], ["Cl", "8j", 0.234, 0.3218, 0.7386]], "relaxed_in": "r²SCAN+rVV10", "starting_structure": "a guess, made by putting other elements into another crystal's structure, with its cell estimated from like compounds, by learned potentials and a fit to DFT's volumes"}, "values": {"electron_mass_mₑ": 0.44, "electron_masses_by_direction_mₑ": {"at 11° from the normal to the ab plane": 0.43, "across that direction": 0.44}, "electron_density_of_states_mass_mₑ": 0.43, "effective_density_of_conduction_states_at_300_K_per_cm3": 7.1e+18, "conduction_bottom_at": "Γ", "distance_to_the_next_conduction_band_eV": 1.71, "hole_mass_mₑ": 8.5, "hole_masses_by_direction_mₑ": {"at 4° from [101]": 5.1, "along b": 8.3, "at 3° from [10−1]": 26}, "hole_density_of_states_mass_mₑ": 10, "effective_density_of_valence_states_at_300_K_per_cm3": 7.9e+20, "valence_top_at": "zone-boundary point k = (0, 1, 0.5)", "distance_to_the_next_valence_band_eV": 0.0}, "ground_state": {"method": "r²SCAN+rVV10", "program": "dft", "energy_above_hull_meV_per_atom": 29, "magnetic_order": "none"}, "notes_on_the_results": {"notes": ["The valence band comes within 0.02 eV of its top at Γ too."], "on_the_method": {"known_error": "We have no test on bands as narrow as its holes', whose masses depend strongly on the functional, and whose real carriers often hop as small polarons, while in our tests the electrons' masses of 12 semiconductors were 8% off HSE06's."}}, "run_times": {"this_property": ["r²SCAN+rVV10 single point with band energies, 5 runs (12 atoms, 3×3×3 k-mesh): from 10 s (bands at 145 k-points) to 53 s (bands at 286 k-points) on 16 vCPUs, summing to 2.4 min.", "BoltzTraP2, band interpolation and Boltzmann transport (12 atoms, 13 bands, 441 irreducible k-points): 7 s on 4 vCPUs (Intel Xeon).", "Together these used 39 vCPU-minutes."]}}